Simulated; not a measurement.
{"title": "Ordered monolayers of R–COOH (R = butyl) on bare Ni(111)", "method": "Plane-wave PAW DFT in VASP 6.6.1, at 0 K with no vibrations. rev-vdW-DF2 relaxed the structures, and r²SCAN+rVV10, optB88-vdW and BEEF-vdW are single points on those. The three vdW-DFs use VASP's recommended PAW datasets at 500 eV, and r²SCAN+rVV10 harder ones at 600 eV. The single points have real-space projectors, a dipole correction and on a metal a finer mesh of k-points than the relaxations. Smearing is Gaussian, of 0.15 eV on a metal and otherwise 0.03, and energies are extrapolated to none. At each density, rigid molecules with extended chains were packed from random starts, the learned potential PET-MAD-S with D3 relaxed and varied the best of those, and DFT relaxed the lowest few. The free molecule is the lowest of up to four conformers, with its chain extended. The face is a ferromagnet, with collinear spins.", "known_errors": "This kind of calculation missed our marks against measured monolayers, each of which was compared at its measured density, or else at the one with the lowest energy per molecule. For 33 layers the change of work function was off by 0.5 to 0.6 eV (69 to 87%, by the functional), mostly too negative, which is about as poor as guessing one value. Only 8 of those were measured from a clean face, and there rev-vdW-DF2 was off by 0.4 eV (56%). The tilts of 22 were off by 23° (109%), mostly too large. The thicknesses of 13 were off by 18%, and the densities of 18 by 19%, both mostly too small. The energies are unchecked. A second, harder search of 55 random layers found a packing over 0.1 eV lower for 3 of them, by up to 0.3 eV (16%). It moved their changes of work function, which depend strongly on the packing, by about 0.14 eV (12%) on average, and by up to 1.6 eV. Finer k-points moved 16 layers' energies by at most 0.02 eV (0.3% on average). The layer is a perfect crystal with at most three molecules in its cell, on a flat face. So small a cell can space the heads unevenly, which overstates a layer's crowding. A real layer has disordered chains, domains and pinholes, and may rebuild the face, as thiolates do on Cu, Ag and Au by binding adatoms. The search started from the stated form of the head, with acidic protons free to move, so another form may be lower. No barrier to forming the layer, or to its falling apart, was calculated. The energies leave out the entropy that a gas loses on binding, and any solvent, so they don't by themselves say which density forms. ", "face": {"name": "bare Ni(111)", "made": "The slab was cut from the bulk crystal, with 4 atomic layers. The lowest 2 are held at the bulk's places. It keeps the lattice constants of r²SCAN+rVV10, and was relaxed again in each layer's own cell."}, "molecule": {"formula": "C₅H₁₀O₂", "smiles": "OC(=O)CCCC", "R": "butyl"}, "equation": "R–COOH → RCOO* + ½ H₂", "notation": "* marks what is on the face, and a negative energy is downhill from the clean face and the gas. A tilt is from the face's normal, and the thickness runs from the clean face's highest atom to each molecule's highest, both other than H, and is averaged over the cell's molecules. The change of work function is that of the vacuum level over the face, against that under the slab. The change of moment is the whole cell's spin less the clean slab's, and is uncertain by about 0.2 μB, a third of a thiolate's.", "layers": [{"molecules_per_nm²": 5.5, "area_per_molecule_Å²": 18.2, "molecules_in_the_cell": 2, "k_points": "5×10, and 4×7 in r²SCAN+rVV10", "energy_of_the_equation_per_molecule_eV": {"rev-vdW-DF2": -1.07, "r²SCAN+rVV10": -1.43, "optB88-vdW": -1.32, "BEEF-vdW": -0.68}, "energy_per_area_in_rev-vdW-DF2_eV_per_nm²": -5.9, "change_of_work_function_eV": {"rev-vdW-DF2": -1.56, "r²SCAN+rVV10": -1.39, "optB88-vdW": -1.51, "BEEF-vdW": -1.35}, "change_of_moment_per_molecule_μB": {"rev-vdW-DF2": 0.1, "r²SCAN+rVV10": 0.0, "optB88-vdW": 0.2, "BEEF-vdW": 0.2}, "work_function_of_the_clean_slab_eV": {"rev-vdW-DF2": 5.37, "r²SCAN+rVV10": 5.02, "optB88-vdW": 5.38, "BEEF-vdW": 5.28}, "tilt_of_each_tail_degrees": [30, 27], "thickness_Å": 7.3, "gauche_bonds_within_the_cell's_tails": 0, "each_molecule's_bonds_to_the_face_Å": ["O–Ni 1.93, O–Ni 1.95", "O–Ni 1.94, O–Ni 1.95"], "packings_relaxed_with_the_potential": 80, "DFT's_other_packings_above_it_eV_per_molecule": [0.02, 0.05]}, {"molecules_per_nm²": 4.81, "area_per_molecule_Å²": 20.8, "molecules_in_the_cell": 1, "k_points": "8×10, and 6×7 in r²SCAN+rVV10", "energy_of_the_equation_per_molecule_eV": {"rev-vdW-DF2": -1.15, "r²SCAN+rVV10": -1.46, "optB88-vdW": -1.39, "BEEF-vdW": -0.86}, "energy_per_area_in_rev-vdW-DF2_eV_per_nm²": -5.5, "change_of_work_function_eV": {"rev-vdW-DF2": -1.57, "r²SCAN+rVV10": -1.45, "optB88-vdW": -1.5, "BEEF-vdW": -1.36}, "change_of_moment_per_molecule_μB": {"rev-vdW-DF2": 0.2, "r²SCAN+rVV10": 0.0, "optB88-vdW": 0.2, "BEEF-vdW": 0.2}, "work_function_of_the_clean_slab_eV": {"rev-vdW-DF2": 5.37, "r²SCAN+rVV10": 5.02, "optB88-vdW": 5.38, "BEEF-vdW": 5.28}, "tilt_of_each_tail_degrees": [37], "thickness_Å": 7.1, "gauche_bonds_within_the_cell's_tails": 0, "each_molecule's_bonds_to_the_face_Å": ["O–Ni 1.94, O–Ni 1.95"], "packings_relaxed_with_the_potential": 65, "DFT's_other_packings_above_it_eV_per_molecule": [0.09, 0.09]}, {"molecules_per_nm²": 3.85, "area_per_molecule_Å²": 26.0, "molecules_in_the_cell": 1, "k_points": "7×10, and 5×8 in r²SCAN+rVV10", "energy_of_the_equation_per_molecule_eV": {"rev-vdW-DF2": -1.14, "r²SCAN+rVV10": -1.47, "optB88-vdW": -1.36, "BEEF-vdW": -0.85}, "energy_per_area_in_rev-vdW-DF2_eV_per_nm²": -4.4, "change_of_work_function_eV": {"rev-vdW-DF2": -1.37, "r²SCAN+rVV10": -1.27, "optB88-vdW": -1.32, "BEEF-vdW": -1.2}, "change_of_moment_per_molecule_μB": {"rev-vdW-DF2": 0.1, "r²SCAN+rVV10": 0.2, "optB88-vdW": 0.1, "BEEF-vdW": 0.1}, "work_function_of_the_clean_slab_eV": {"rev-vdW-DF2": 5.37, "r²SCAN+rVV10": 5.01, "optB88-vdW": 5.39, "BEEF-vdW": 5.28}, "tilt_of_each_tail_degrees": [54], "thickness_Å": 6.1, "gauche_bonds_within_the_cell's_tails": 0, "each_molecule's_bonds_to_the_face_Å": ["O–Ni 1.94, O–Ni 1.94"], "packings_relaxed_with_the_potential": 62, "DFT's_other_packings_above_it_eV_per_molecule": [0.04, 0.15]}], "between_the_densities": {"molecules_per_nm²_with_the_lowest_energy_per_molecule": {"rev-vdW-DF2": 4.81, "r²SCAN+rVV10": 3.85, "optB88-vdW": 4.81, "BEEF-vdW": 4.81}, "one_density_is_within_0.05_eV_of_the_lowest_in_every_method": true, "energy_of_each_added_molecule_eV": {"from 3.85 to 4.81 per nm²": {"rev-vdW-DF2": -1.2, "r²SCAN+rVV10": -1.4, "optB88-vdW": -1.5, "BEEF-vdW": -0.9}, "from 4.81 to 5.50 per nm²": {"rev-vdW-DF2": -0.5, "r²SCAN+rVV10": -1.2, "optB88-vdW": -0.9, "BEEF-vdW": 0.5}}, "note": "An added molecule's energy is a small difference between two layers, which magnifies their errors several times."}, "structure_of_one_layer": {"molecules_per_nm²": 4.81, "cell_Å": [[-4.901, 0.0, 0.0], [0.0, -4.244, 0.0], [0.0, 0.0, 30.0]], "atoms_Å": ["Ni -2.45 -2.83 1.00 held", "Ni -1.23 -3.54 3.00 held", "Ni -4.91 0.00 5.03", "Ni -3.68 -0.72 6.95", "Ni 0.00 -2.83 1.00 held", "Ni -3.68 -3.54 3.00 held", "Ni -2.44 -0.01 5.00", "Ni -1.25 -0.71 7.12", "Ni -1.23 -0.71 1.00 held", "Ni 0.00 -1.41 3.00 held", "Ni -3.68 -2.14 5.01", "Ni -2.46 -2.84 6.95", "Ni -3.68 -0.71 1.00 held", "Ni -2.45 -1.41 3.00 held", "Ni -1.21 -2.11 5.05", "Ni -4.88 -2.84 7.11", "O -1.40 -0.47 9.05", "C -0.69 0.42 9.63", "O 0.11 1.23 9.03", "C -0.85 0.58 11.12", "C 0.42 1.00 11.86", "C 0.15 1.32 13.33", "C 1.41 1.75 14.09", "H -1.26 -0.36 11.53", "H -1.63 1.36 11.25", "H 1.17 0.19 11.78", "H 0.85 1.88 11.35", "H -0.61 2.13 13.39", "H -0.30 0.44 13.83", "H 1.18 2.00 15.14", "H 2.16 0.94 14.10", "H 1.87 2.63 13.62"]}, "run_times": ["rev-vdW-DF2 relaxation of a molecule in VASP, with the learned potential PET-MAD-S choosing the steps, 2 runs (17 atoms): 191 to 204 s each on 32 vCPUs (AMD EPYC).", "single points of a molecule in VASP, in rev-vdW-DF2, optB88-vdW, BEEF-vdW (17 atoms): 233 s on 32 vCPUs (AMD EPYC).", "single points of a molecule in VASP, in r²SCAN+rVV10 (17 atoms): 247 s on 32 vCPUs (Intel Xeon).", "rev-vdW-DF2 relaxation of a molecule in VASP, with the learned potential PET-MAD-S choosing the steps (2 atoms): 160 s on 8 vCPUs (AMD EPYC).", "single points of a molecule in VASP, in rev-vdW-DF2, optB88-vdW, BEEF-vdW (2 atoms): 206 s on 8 vCPUs (AMD EPYC).", "single points of a molecule in VASP, in r²SCAN+rVV10 (2 atoms): 183 s on 8 vCPUs (AMD EPYC).", "search over packings with the learned potential PET-MAD-S and D3 (60 atoms): 523 s on 32 vCPUs (AMD EPYC).", "rev-vdW-DF2 relaxation in VASP, with the learned potential PET-MAD-S choosing the steps, 3 runs (60 atoms): 1,753 to 9,623 s each on 32 vCPUs (AMD EPYC).", "rev-vdW-DF2 relaxation in VASP, with the learned potential PET-MAD-S choosing the steps, 13 runs (16 to 36 atoms): 667 to 8,580 s each on 16 vCPUs (AMD EPYC, Intel Xeon).", "single points in VASP, in rev-vdW-DF2, optB88-vdW, BEEF-vdW, with spin, 8 runs (16 to 60 atoms): 1,692 to 4,670 s each on 32 vCPUs (AMD EPYC, Intel Xeon).", "single points in VASP, in r²SCAN+rVV10, with spin, 6 runs (16 to 60 atoms): 4,050 to 7,792 s each on 32 vCPUs (AMD EPYC, Intel Xeon).", "search over packings with the learned potential PET-MAD-S and D3, 2 runs (32 to 36 atoms): 144 to 183 s each on 16 vCPUs (AMD EPYC)."]}